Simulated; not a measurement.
{"material": "Fm-3m Li₂Te(110) on F-43m CdTe(110)", "family": "junctions of semiconductors and insulators", "design": {"substrate": "CdTe", "film": "Li2Te", "fit": 1}, "method": "One abrupt interface between two stoichiometric slabs in vacuum, at 0 K, with the film strained to the substrate. Indices are on the axes of each space group's standard setting. Each crystal was relaxed beforehand in r²SCAN+rVV10 in VASP. The learned potential PET-MAD ranked its faces and endings, and with D3 chose the arrangement, and but for magnetic metals and some other magnets set the film's thinning and inner displacements and each slab's far face, which DFT holds as they are. r²SCAN+rVV10 in our DFT code (PAW, 480 eV, dipole correction) relaxed up to 6 Å on each side of the interface, and the same atoms of each slab alone, for up to three pairs of endings. The values are those of the pair with the highest work of separation less the cost of its two cuts, which is the potential's less what the bare slabs gain in DFT. Band edges are those of the unstrained bulk crystals in HSE06, plus any spin–orbit shift from r²SCAN in VASP, lined up by the atoms' potentials in each slab's middle, and followed to the interface along any field there.", "check_against_measurements": {"summary": "The valence offsets were compared with published measurements on 103 pairs, whatever face was measured, and the conduction offsets on 40, many of them derived from measured gaps. They were 0.91 and 0.93 eV off (root mean square). Half of the valence offsets were within 0.38 eV, but 19 missed by over 1 eV, and the worst by 3.9 eV. Sorted afterwards, those with a face that is said to be made neutral by a partly filled plane, or with a warning of a field, did no better than predicting no change, and those with a gap of over 6 eV were about 1.2 eV off. The work and the dipole are unchecked. About a fifth of the library was added after this comparison: most of its magnets, ordered alloys and semimetals, every crystal of over 24 atoms, and those with Pr, Nd or a noble gas.", "properties": {"valence offset": {"bar": "missed, with a mean error in a change of 0.92 eV, against a bar of 0.35 and 1.76 for predicting no change", "least_change_taken_as_resolved": "0.95 eV"}, "conduction offset": {"bar": "missed, with a mean error in a change of 0.70 eV, against a bar of 0.35 and 1.42 for predicting no change", "least_change_taken_as_resolved": "0.95 eV"}}}, "known_limit": "Our DFT code often warns that a k-mesh, which is shifted off Γ, lacks the crystal's symmetry. For 107 bulk crystals with that warning, the HSE06 gaps were within 0.1 eV of VASP's. Its effect on the slabs is untested.", "warnings": ["Nothing tests how far the two crystals would react in time, or whether this interface could be grown. Other faces, endings or oxygen contents can give very different values."], "substrate": {"formula": "CdTe", "space_group": "F-43m", "lattice_lengths_A": [6.527, 6.527, 6.527], "face": "(110)", "cells_in_the_ending": 1, "outer_planes_before_relaxing": "CdTe, CdTe at 2.3 Å", "on_the_relaxed_bare_face": "each element's outermost atom lies at a depth of 0.0 Å for Te and 0.8 Å for Cd", "hse06_gap_eV": 1.29, "r2scan_rvv10_gap_without_spin_orbit_coupling_eV": 1.17, "spin_orbit_coupling_included": true, "bare_ionisation_energy_eV": 5.45, "bare_electron_affinity_eV": 4.16}, "film": {"formula": "Li2Te", "space_group": "Fm-3m", "lattice_lengths_A": [6.484, 6.484, 6.484], "face": "(110)", "cells_in_the_ending": 1, "outer_planes_before_relaxing": "Li₂Te, Li₂Te at 2.3 Å", "on_the_relaxed_bare_face": "each element's outermost atom lies at a depth of 0.0 Å for Te and 0.2 Å for Li", "note": "The lattice lengths are the unstrained crystal's, and the bare levels the strained film's.", "hse06_gap_eV": 2.92, "r2scan_rvv10_gap_without_spin_orbit_coupling_eV": 2.86, "spin_orbit_coupling_included": true, "bare_ionisation_energy_eV": 5.33, "bare_electron_affinity_eV": 2.41}, "fit": "1 cell of Li₂Te(110) on 1 of CdTe(110), with [1-10] along [1-10], in 30.1 Å² and 44 atoms; the film is strained by +0.7% and +0.7% in the plane and −0.2% along its normal", "values": {"valence_offset_eV": -0.41, "conduction_offset_eV": 1.22, "work_of_separation_J_per_m2": 0.74, "shortest_distance_across_A": 2.78, "interface_dipole_eV": -0.53, "alignment": "straddling (type I), with the lower conduction edge in CdTe and the higher valence edge in CdTe"}, "standard_errors": {}, "definitions": {"valence_offset_eV": "The film's valence edge less the substrate's.", "conduction_offset_eV": "The film's conduction edge less the substrate's.", "work_of_separation_J_per_m2": "The energy to part the interface into two relaxed slabs, with the film still strained.", "shortest_distance_across_A": "The shortest distance between an atom of the substrate and one of the film.", "interface_dipole_eV": "How far joining raises the film's levels against the substrate's, from where a common vacuum level puts them."}, "search": ["the learned potential PET-MAD, with D3's dispersion, relaxed 32 placings, and has a work of separation of 0.79 J/m² for this one", "CdTe ends, before relaxing and in one cell of its face, in CdTe, CdTe at 2.3 Å", "Li₂Te ends, before relaxing and in one cell of its face, in Li₂Te, Li₂Te at 2.3 Å"], "other_endings": [], "bonding": "shortest distance across 2.78 Å (Li–Te, the film's atom first); contacts within 1.17 times their covalent radii and 0.7 Å of both atoms' shortest: Li–Te 6.6 per nm² at 2.78–2.85 Å, Te–Cd 3.3 per nm² at 2.88 Å", "structure": {"cell_A": [[4.615, 0.0, 0.0], [0.0, 6.527, 0.0], [0.0, 0.0, 53.76]], "symbols": "Cd Te Cd Te Cd Te Cd Te Cd Te Cd Te Cd Te Cd Te Cd Te Cd Te Li Li Te Li Li Te Li Li Te Li Li Te Li Li Te Li Li Te Li Li Te Li Li Te", "substrate_atoms": 20, "positions_from_the_learned_potential_A": [[2.3, 3.73, 8.1], [4.61, 5.04, 7.29], [4.61, 6.46, 9.71], [2.3, 1.58, 9.84], [2.31, 3.26, 12.1], [0.0, 4.9, 12.1], [0.0, 6.53, 14.41], [2.31, 1.63, 14.41], [2.31, 3.26, 16.72], [0.0, 4.9, 16.72], [0.0, 0.0, 19.02], [2.31, 1.63, 19.02], [2.31, 3.26, 21.33], [0.0, 4.9, 21.33], [0.0, 0.0, 23.64], [2.31, 1.63, 23.64], [2.32, 3.28, 25.92], [0.01, 4.9, 25.94], [0.01, 0.12, 28.14], [2.32, 1.75, 28.31], [0.02, 0.46, 46.3], [0.02, 3.31, 46.3], [2.33, 1.89, 46.47], [2.32, 3.5, 44.21], [2.32, 0.28, 44.21], [0.01, 5.15, 44.23], [0.01, 0.26, 41.93], [0.01, 3.52, 41.93], [2.32, 1.89, 41.93], [2.32, 3.52, 39.64], [2.32, 0.26, 39.64], [0.01, 5.15, 39.64], [0.01, 0.26, 37.36], [0.01, 3.52, 37.36], [2.32, 1.89, 37.36], [2.32, 3.52, 35.07], [2.32, 0.26, 35.07], [0.01, 5.15, 35.07], [0.01, 0.26, 32.8], [0.0, 3.47, 32.82], [2.32, 1.89, 32.82], [2.33, 3.49, 30.43], [2.33, 0.16, 30.64], [0.02, 5.11, 30.6]], "relaxed_positions_A": [[2.3, 3.73, 8.1], [4.61, 5.04, 7.29], [4.61, 6.46, 9.71], [2.3, 1.58, 9.84], [2.31, 3.26, 12.1], [0.0, 4.9, 12.1], [0.0, 6.53, 14.41], [2.31, 1.63, 14.41], [2.31, 3.26, 16.72], [0.0, 4.9, 16.72], [0.0, 0.0, 19.02], [2.31, 1.63, 19.02], [2.31, 3.26, 21.33], [0.0, 4.9, 21.33], [0.0, 0.0, 23.64], [2.31, 1.63, 23.64], [2.31, 3.28, 25.93], [0.01, 4.9, 25.93], [0.01, 0.11, 28.14], [2.32, 1.74, 28.29], [0.02, 0.46, 46.35], [0.02, 3.31, 46.35], [2.33, 1.89, 46.52], [2.32, 3.5, 44.26], [2.32, 0.27, 44.26], [0.01, 5.15, 44.28], [0.01, 0.25, 41.98], [0.01, 3.52, 41.98], [2.32, 1.89, 41.98], [2.32, 3.52, 39.69], [2.32, 0.25, 39.69], [0.01, 5.15, 39.69], [0.01, 0.25, 37.4], [0.01, 3.52, 37.4], [2.32, 1.89, 37.4], [2.32, 3.52, 35.12], [2.32, 0.25, 35.12], [0.01, 5.15, 35.12], [0.01, 0.26, 32.83], [0.01, 3.48, 32.86], [2.32, 1.89, 32.83], [2.32, 3.48, 30.45], [2.32, 0.16, 30.66], [0.01, 5.11, 30.58]], "largest_force_eV_per_A": 0.038}, "run_times": ["structure search with the learned potential PET-MAD and D3 (44 atoms): 85 s on 16 vCPUs (AMD EPYC).", "r²SCAN+rVV10 potentials and edges of a bulk crystal in our DFT code, 2 runs (2 to 3 atoms): 4 to 5 s each on 16 vCPUs (AMD EPYC).", "HSE06 band edges of a bulk crystal in our DFT code, 2 runs (2 to 3 atoms): 6 to 9 s each on 16 vCPUs (AMD EPYC, Intel Xeon).", "r²SCAN+rVV10 relaxation of a slab in our DFT code, 3 runs (20 to 44 atoms): 17 to 62 s each on 16 vCPUs (AMD EPYC).", "r²SCAN+rVV10 single point of a slab in our DFT code, 3 runs (20 to 44 atoms): 9 to 44 s each on 16 vCPUs (AMD EPYC, Intel Xeon)."]}